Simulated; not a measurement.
{"formula": "ZrTa(PO4)3", "space_group": "R3c", "property": "lattice thermal conductivity", "of": {"temperature_K": 300}, "method": {"name": "the phonons' Boltzmann equation with three-phonon, four-phonon and isotope scattering, and wave-like tunnelling between branches, on forces from r²SCAN", "program": "The DFT code, and phono3py 4.13, with our own scripts for the force constants, the four-phonon rates and the isotopes' scattering", "known_error": "In our test of r²SCAN near 300 K on 44 crystals that are bonded in three dimensions, it lay typically 13% above single crystals' measured values and 50% above polycrystals', and one in ten was off by a factor of 2. Our first tests had four-phonon rates from the quartic constants alone. With this record's method, on r²SCAN's or r²SCAN+rVV10's forces from the DFT code, 68 crystals' conductivities near 300 K lay a median of 12% above their measured values, and missed them by a factor of 1.3 on average. Most of those have no molecular ion."}, "notes": ["The crystal is taken as perfectly ordered, and any mixing of its elements on one kind of site, as in a solid solution, would usually lower the conductivity, and greatly if their masses differ widely.", "The conductivity is a mean over directions, for the perfect lattice as it is at 0 K, whether or not that survives to this temperature.", "The force constants were fitted to the forces in 48 randomly displaced supercells, with Born charges found by perturbation theory with r²SCAN.", "The strongest bonds set the cubic forces' share, which says little of a loosely held atom.", "The carriers' medians are weighted by the heat that each mode carries, and that of the free path needn't be the product of the other two. These medians follow whichever modes still carry the heat, so more scattering can raise them.", "Branches are counted from the lowest at each wavevector.", "The phonons' mesh has 225 wavevectors, and a listed mode's share of the heat is that of all its equivalent wavevectors together. The modes nearest Γ also stand for the longer waves that the mesh misses, so their shares, and those of the lowest frequencies, depend on the mesh. The four-phonon rates are sampled at random, so the lifetime and share of a mode that is scattered mostly that way can be far off.", "Tunnelling between branches is in the conductivity, and is left out of the shares of the heat and of the medians.", "An element's sites are numbered in the order in which the structure lists them.", "Wavevectors q are in the reciprocal axes of the conventional cell.", "The values leave out spin–orbit coupling.", "The remaining notes are on the crystal's structure and ground state.", "In a wide-gap oxide of Ti, V, Nb, Ta, Mo or W, the gap in r²SCAN is typically 0 to 15% below the measured edge of absorption, by our tests.", "With spin–orbit coupling a gap in r²SCAN is usually too narrow, so it needn't be nearer the real one than the gap without."], "values": {"conductivity_W_per_m_K": 1.6, "conductivity_by_axis_W_per_m_K": {"a": 1.7, "b": 1.7, "c": 1.3}, "isotopically_pure_conductivity_W_per_m_K": 1.6, "conductivity_in_100_nm_grains_W_per_m_K": 1.5, "conductivity_by_axis_within_one_100_nm_grain_W_per_m_K": {"a": 1.6, "b": 1.6, "c": 1.3}, "frequency_below_which_heat_is_carried_in_100_nm_grains_cm-1": {"50%": 83, "90%": 248}, "percent_of_heat_by_the_lowest_three_branches_in_100_nm_grains": 36, "lattice_thermal_diffusivity_mm2_per_s": 0.86, "isochoric_heat_capacity_MJ_per_m3_K": 1.81, "heat_carriers": {"median_free_path_nm": null, "median_speed_km_per_s": 2.6, "median_lifetime_ps": null, "percent_of_heat_capacity_that_carries_half_the_heat": null}, "frequency_below_which_heat_is_carried_cm-1": {"50%": 74, "90%": 238}, "percent_of_heat_by_frequency_cm-1": {"0 to 50": 36, "50 to 100": 26, "100 to 150": 17, "150 to 200": 7, "200 to 250": 5, "250 to 300": 2, "300 to 350": 2, "350 to 400": 2, "over 400": 3}, "percent_of_heat_by_branch": {"1": 21, "2": 16, "3": 4, "4": 2, "5": 7, "6": 5, "7 to 102": 45}, "modes_that_carry_the_most_heat": [{"branch": 2, "at": "q = (1/5, 0, 0)", "equivalent_wavevectors": 6, "frequency_cm-1": 33, "speed_km_per_s": 3.8, "lifetime_ps": null, "percent_of_heat": null}, {"branch": 1, "at": "q = (0, 1/5, 1/3)", "equivalent_wavevectors": 6, "frequency_cm-1": 28, "speed_km_per_s": 4.0, "lifetime_ps": null, "percent_of_heat": null}, {"branch": 5, "at": "q = (1/5, 0, 0)", "equivalent_wavevectors": 6, "frequency_cm-1": 65, "speed_km_per_s": 6.5, "lifetime_ps": null, "percent_of_heat": null}, {"branch": 1, "at": "q = (1/5, 0, 1/3)", "equivalent_wavevectors": 6, "frequency_cm-1": 33, "speed_km_per_s": 3.9, "lifetime_ps": null, "percent_of_heat": null}, {"branch": 1, "at": "q = (1/5, 0, 0)", "equivalent_wavevectors": 6, "frequency_cm-1": 32, "speed_km_per_s": 3.4, "lifetime_ps": null, "percent_of_heat": null}, {"branch": 2, "at": "q = (0, 1/5, 1/3)", "equivalent_wavevectors": 6, "frequency_cm-1": 32, "speed_km_per_s": 3.1, "lifetime_ps": null, "percent_of_heat": null}, {"branch": 6, "at": "q = (0, 1/5, 1/3)", "equivalent_wavevectors": 6, "frequency_cm-1": 74, "speed_km_per_s": 5.4, "lifetime_ps": null, "percent_of_heat": null}, {"branch": 1, "at": "q = (1/5, 0, 2/3)", "equivalent_wavevectors": 6, "frequency_cm-1": 31, "speed_km_per_s": 3.5, "lifetime_ps": null, "percent_of_heat": null}], "heat_capacity_weighted_anharmonic_linewidth_percent_of_frequency": 3.4, "cubic_forces_at_classical_thermal_displacements_percent_of_harmonic": 13, "four_phonon_percent_of_heat_carrying_phonons_scattering": 17, "tunnelling_percent_of_conductivity": 39}, "structure": {"cell": {"a": 8.803, "c": 22.515}, "sites": [["Zr", "6a", 0, 0, -0.0003], ["Ta", "6a", 0, 0, 0.2171], ["P", "18b", 0.0585, 0.3797, 0.2767], ["O", "18b", 0.0198, 0.1953, 0.5556], ["O", "18b", 0.047, 0.1998, 0.2671], ["O", "18b", 0.1411, 0.458, 0.6201], ["O", "18b", 0.1759, 0.466, 0.3317]], "relaxed_in": "r²SCAN", "starting_structure": "a guess, made by putting other elements into another crystal's structure, and relaxing or resizing it with learned potentials"}, "ground_state": {"method": "r²SCAN", "program": "dft", "energy_above_hull_meV_per_atom": 0, "magnetic_order": "none"}, "notes_on_the_results": {"notes": ["The isotopes' scattering is by Tamura's formula, with each atom's density of modes from our own sum over 9,803 wavevectors, in place of phono3py's widths.", "The four-phonon rates are our own sum of the golden rule. Beside the quartic constants, their amplitude has the cubic ones in second order, which cancel much of the quartic term where stiff bonds swing.", "Resonances, which the three-phonon rates already count, are subtracted from the four-phonon ones, and a rate that then falls below zero is set to zero.", "The mean conductivity may not be converged, since in the relaxation-time approximation it changes by 11% between a coarser mesh of phonons and this one.", "The conductivity along c may not be converged, since the mesh of phonons has no more wavevectors along c than the coarser one that checks it.", "In a piezoelectric crystal single modes' lifetimes are sensitive to the dynamical quadrupoles, which are left out. So the listed modes have no lifetimes or shares of the heat, and only the speed is given for the carriers.", "The conductivity would be 16% higher without four-phonon scattering, and unchanged in the relaxation-time approximation.", "Our own correction for the longest sound waves, which phono3py's mesh samples poorly, gives 8% of the conductivity.", "The grains' walls are taken to scatter every phonon. The conductivity in grains includes 0.61 W/(m K) of tunnelling, which was calculated again with the walls' scattering added to the modes' widths. The values by axis within one grain include tunnelling.", "Tunnelling isn't calculated again for the mean values without four-phonon scattering and with one isotope of each element, but is held at 0.61 W/(m K).", "By the fitted force constants, the lowest optical mode at Γ is 47 cm⁻¹, with 88% of its kinetic energy on O (37% on O1 and 27% on O4); and the lowest mode of the waves that double the cell, at q = (1/2, 0, 1/2), is 33 cm⁻¹, with 67% of its kinetic energy on O (20% on O1 and 16% on O3) and 16% on P. Under 40 cm⁻¹ the fit can be off by tens of cm⁻¹, and can hide a weak instability. A mode can be low because its atoms are heavy, so these shares needn't show which atom is held most loosely.", "A separate calculation of its harmonic spectrum, by frozen waves, found no imaginary mode at its own wavevectors."]}, "run_times": {"this_property": ["Drawing of randomly displaced supercells: 3 s on 4 vCPUs (AMD EPYC).", "r²SCAN single point, 52 runs: from 8 s (102 atoms, 2 k-points) to 41 s (170 atoms, 4 k-points) on 16 vCPUs (AMD EPYC), summing to 18 min.", "r²SCAN DFPT permittivity and Born charges with their ground state (34 atoms, 25 k-points, further k-points of its own for the field's response): 24 s on 16 vCPUs (AMD EPYC).", "phono3py and our own script, phonon Boltzmann transport with three-phonon scattering and randomly sampled four-phonon processes, after a fit of force constants to given forces (34 atoms, 225 three-phonon q-points): 16 min on 16 vCPUs (AMD EPYC).", "Together these used 8.9 vCPU-hours."]}}